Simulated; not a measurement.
{"subject": "Segregation of Pb to the Σ5 (310)[001] symmetric tilt boundary of Mo (bcc)", "series": ["Guests at the Σ5 (310)[001] symmetric tilt boundary of Mo (bcc), in which the guest changes", "Pb at the grain boundaries of Mo (bcc), in which the boundary changes", "Pb at the Σ5 (310)[001] symmetric tilt boundary of bcc metals, in which the host changes"], "method": "Plane-wave PAW r²SCAN, at a cutoff of 450 eV, with no spin–orbit coupling, zero-point energy or entropy. The periodic cell has 130 sites and one guest for every 0.78 nm² of the boundary, 9.3 Å from its images. Its size is fixed, and its second boundary, whose atoms are held, is 13.2 Å away. The learned potential PET-MAD proposed forms at the boundary from 19 starts. r²SCAN relaxed 4 of those forms, mostly the likeliest to be lowest. The perfect crystal, in a cell of 128 sites, was searched likewise. The starts had the guest both on sites and in holes, and an atom that it replaces goes to the perfect crystal. A guest beside a vacancy wasn't tried, and a large one may lie lower there. Relaxations ran to 0.015 eV/Å, looser than the program's default, on 5 k-points with a Gaussian smearing of 0.25 eV. Each energy is a single point on 26 k-points, at a smearing of 0.15 eV, with a search for lower electronic states, extrapolated to no smearing. In those the program solves a few k-points and interpolates to the rest, which isn't its default, and the search's trials take a coarser mesh. The other cells' meshes are about as dense. The other methods are such single points on r²SCAN's lowest structures, scaled to their own volume of Mo: PBEsol (300 eV, lengths × 0.9932) and RPBE (300 eV, lengths × 1.008). Neighbours are an element's atoms up to 1.25 times as far as its nearest. A segregation energy is a form's energy less that of the guest's lowest form in the perfect crystal, so a negative one means that the boundary binds it. Whether the guest would dissolve or precipitate isn't tested.", "known_errors": "In our tests on 14 cases in metals, twice the area moved the lowest segregation energy by 0.04 eV on average (6% of the mean size, and at most 0.20 eV), and the change in the work of separation by 0.05 eV on average (5% of the mean size, and at most 0.39 eV). Harder searches on other potentials found a form over 0.05 eV lower, in the bulk or at the boundary, in none of 40 random cases, and on the faces in 1 of 40.", "lab_check": "This sort missed its lab check, of segregation energies in metals. Differences between guests' enthalpies in one metal were off by 0.43 eV, or 139% of their measured size. The median of three of our higher-energy boundaries stood for a polycrystal. Ours is the lowest site's energy at 0 K, while a measurement is made hot, and averages over many sites.", "clean_boundary": {"method": "r²SCAN", "crystal": "bcc", "sigma": 5, "disorientation_deg": 36.87, "energy_J_m2": 1.835, "excess_volume_A": 0.24, "work_of_separation_J_m2": 4.91, "roomiest_hole_radius_A": 2.19, "roomiest_hole_radius_in_the_bulk_A": 1.76, "repeat_in_coincidence_cells": 1, "found_by": "A search of 1,734 trials on interatomic potentials, ranked by the learned PET-MAD, varied the grains' slide, the boundary's number of atoms and its repeat, at the crystal's composition. r²SCAN relaxed the lowest candidates, and this is the lowest of those that ended soundly, or the simplest that ties with it."}, "in_the_perfect_crystal": [{"form": "in place of Mo", "r²SCAN": {"site_without_the_guest": {"neighbours": "14 Mo at a mean 2.91 Å", "Voronoi_volume_A3": 15.6}, "guest_to_neighbours_A": {"Mo": [2.82, 2.82, 2.82, 2.82, 2.82, 2.82, 2.82, 2.82, 3.15, 3.15, 3.15, 3.15, 3.15, 3.15]}, "guest_Voronoi_volume_A3": 16.8, "largest_move_of_the_host_A": 0.09, "guest_Bader_charge_e": -0.39}}], "at_the_boundary": [{"form": "in place of Mo, on the plane (the roomiest site)", "such_places_per_nm2": 6.37, "r²SCAN": {"site_without_the_guest": {"neighbours": "12 Mo at a mean 2.95 Å", "Voronoi_volume_A3": 17.3}, "guest_to_neighbours_A": {"Mo": [2.73, 2.73, 2.84, 2.84, 3.02, 3.02, 3.09, 3.09, 3.19, 3.19, 3.22, 3.22, 3.39, 3.39]}, "guest_Voronoi_volume_A3": 18.9, "largest_move_of_the_host_A": 0.16, "guest_Bader_charge_e": -0.35, "segregation_energy_eV": -1.07}}, {"form": "in place of Mo, 1.2 Å from the plane", "such_places_per_nm2": 12.74, "r²SCAN": {"site_without_the_guest": {"neighbours": "11 Mo at a mean 2.87 Å", "Voronoi_volume_A3": 16.4}, "guest_to_neighbours_A": {"Mo": [2.64, 2.77, 2.78, 2.84, 2.86, 2.88, 3.15, 3.16, 3.16, 3.17, 3.18, 3.18]}, "guest_Voronoi_volume_A3": 18.2, "largest_move_of_the_host_A": 0.22, "guest_Bader_charge_e": -0.39, "segregation_energy_eV": -0.76}}, {"form": "in place of Mo, 2.1 Å from the plane", "such_places_per_nm2": 12.74, "r²SCAN": {"site_without_the_guest": {"neighbours": "13 Mo at a mean 2.90 Å", "Voronoi_volume_A3": 16.0}, "guest_to_neighbours_A": {"Mo": [2.76, 2.76, 2.82, 2.85, 2.87, 2.87, 2.91, 3.02, 3.1, 3.11, 3.16, 3.21, 3.24]}, "guest_Voronoi_volume_A3": 17.8, "largest_move_of_the_host_A": 0.19, "guest_Bader_charge_e": -0.44, "segregation_energy_eV": -0.55}}, {"form": "in place of Mo, 3.1 Å from the plane (the tightest site)", "such_places_per_nm2": 12.74, "r²SCAN": {"site_without_the_guest": {"neighbours": "13 Mo at a mean 2.88 Å", "Voronoi_volume_A3": 15.6}, "guest_to_neighbours_A": {"Mo": [2.78, 2.79, 2.82, 2.83, 2.83, 2.84, 2.84, 2.85, 3.11, 3.14, 3.16, 3.17, 3.18, 3.33]}, "guest_Voronoi_volume_A3": 17.0, "largest_move_of_the_host_A": 0.16, "guest_Bader_charge_e": -0.4, "segregation_energy_eV": 0.0}}], "lowest_form": {"segregation_energy_eV": {"r²SCAN": -1.07, "PBEsol": -1.07, "RPBE": -1.07}, "agreement": "The methods agree on the sign. In r²SCAN, PBEsol and RPBE the boundary binds the guest. They span 0.00 eV, or 0% of the largest."}, "cohesion": {"method": "The cell is parted at the weakest cut that was found for the clean boundary (others may be as weak) by 13 Å of vacuum, with a dipole correction, and relaxed. The change in the work of separation is the guest's energy on the faces less that in its lowest form at the boundary (Rice and Wang's measure), so a positive one strengthens it and a negative one embrittles it. This is ideal brittle parting, with no plasticity, and it matters only as far as the guest gathers there. r²SCAN relaxed 3 of the potential's forms on the faces.", "lab_check": "This sort passed its lab check, of the sign of a guest's effect on cohesion in metals. Most of those measurements are loose, and the size of the change is unchecked.", "with_the_guest_in_its_lowest_form_on_or_just_under_either_face": {"form": "in place of Mo, 0.6 Å beyond the outermost plane of a face", "r²SCAN": {"site_without_the_guest": {"neighbours": "7 Mo at a mean 2.79 Å"}, "guest_off_that_site_A": 0.66, "guest_to_neighbours_A": {"Mo": [3.01, 3.01, 3.04, 3.04, 3.18, 3.19, 3.19, 3.52]}, "largest_move_of_the_host_A": 0.1, "guest_Bader_charge_e": -0.27, "change_in_work_function_eV": 0.05, "segregation_energy_eV": -4.13}, "change_in_work_of_separation_eV_per_guest": {"r²SCAN": -3.05, "PBEsol": -2.98, "RPBE": -2.96}, "at_this_coverage": {"r²SCAN": {"J_m2": -0.62, "percent_of_the_clean_work": -12.7}}, "agreement": "The methods agree on the sign. In r²SCAN, PBEsol and RPBE it lowers the work of separation of the boundary. They span 0.09 eV, or 3% of the largest."}, "with_the_guest_left_where_that_cut_finds_it": "the same form"}, "structure": {"about": "The lowest form at the boundary, relaxed in r²SCAN, in Å, from the guest outwards. The boundary is normal to z.", "cell": [[7.877, 4.982, 0.0], [-7.877, 4.982, 0.0], [0.0, 0.0, 26.391]], "atoms": "Pb 0.00 0.00 0.00; Mo 1.30 0.81 -2.26; Mo -1.30 0.81 2.26; Mo 1.21 -2.24 -1.25; Mo -1.22 -2.24 1.25; Mo -1.92 0.79 -2.20; Mo 1.92 0.79 2.20; Mo -0.41 2.81 -1.22; Mo 0.41 2.81 1.22; Mo -3.18 -0.18 -0.02; Mo 3.18 -0.18 0.02; Mo 2.00 -2.21 1.21; Mo -2.00 -2.21 -1.21; Mo -0.35 -1.20 -3.15; Mo 0.34 -1.20 3.15; Mo 2.73 2.77 -1.21; Mo -2.73 2.77 1.22; Mo 2.83 -1.19 -3.13; Mo -2.83 -1.19 3.13; Mo -0.32 1.79 -4.16; Mo 0.32 1.79 4.16; Mo 0.31 -4.19 2.12; Mo -0.31 -4.19 -2.12; Mo 3.49 -1.20 3.14; Mo -3.49 -1.20 -3.14; Mo 4.43 0.79 -2.11; Mo -4.43 0.79 2.11; Mo 4.33 -2.19 -1.19; Mo -4.34 -2.19 1.20; Mo 1.24 3.81 -3.13; Mo -1.25 3.81 3.13; Mo 1.25 -0.20 -5.14; Mo -1.26 -0.20 5.15; Mo 2.84 1.79 -4.16; Mo -2.85 1.79 4.16; Mo 1.26 -3.19 -4.14; Mo -1.26 -3.19 4.14; Mo -1.90 -0.20 -5.13; Mo 1.90 -0.20 5.14; Mo -5.04 0.78 -2.12; Mo 5.04 0.78 2.12; Mo 1.90 -3.19 4.14; Mo -1.90 -3.20 -4.14; Mo 3.47 1.79 4.13; Mo -3.47 1.79 -4.13; Mo -6.29 -0.16 0.00; Mo 6.29 -0.16 -0.01; Mo -0.32 -2.19 -6.11; Mo 0.32 -2.19 6.11; Mo 4.41 -0.20 -5.11; Mo -4.41 -0.19 5.12; Mo 1.25 2.80 -6.11; Mo -1.25 2.80 6.11; Mo 5.98 -1.17 -3.12; Mo -5.98 -1.17 3.13; Mo -1.90 2.80 -6.11; Mo 1.90 2.80 6.11; Mo 2.82 -2.18 -6.11; Mo -2.83 -2.18 6.12; Mo -0.33 0.80 -7.12; Mo 0.32 0.80 7.13; Mo -5.05 -0.19 -5.11; Mo 5.05 -0.19 5.12; Mo 3.47 -2.18 6.12; Mo -3.48 -2.18 -6.12; Mo 2.82 0.80 -7.12; Mo -2.83 0.80 7.12; Mo 3.47 0.80 7.12; Mo -3.48 0.80 -7.12; Mo 1.25 -1.20 -8.11; Mo -1.25 -1.20 8.11; Mo 1.25 -4.19 -7.12; Mo -1.25 -4.19 7.12; Mo -1.90 -1.20 -8.11; Mo 1.90 -1.20 8.11; Mo -0.33 3.79 -8.11; Mo 0.32 3.79 8.11; Mo 7.56 -0.19 -5.11; Mo -7.56 -0.19 5.12; Mo 4.40 -1.19 -8.11; Mo -4.40 -1.19 8.11; Mo 5.97 0.80 -7.12; Mo -5.98 0.80 7.12; Mo 1.25 1.80 -9.09; Mo -1.25 1.80 9.09; Mo -1.90 1.80 -9.09; Mo 1.90 1.80 9.09; Mo -5.05 -1.19 -8.11; Mo 5.05 -1.19 8.11; Mo -0.33 -3.18 -9.09; Mo 0.32 -3.18 9.09; Mo 2.82 -3.18 -9.09; Mo -2.83 -3.18 9.09; Mo -0.34 -0.21 -10.10; Mo 0.33 -0.21 10.10; Mo 4.40 1.80 -9.09; Mo -4.40 1.80 9.10; Mo 2.81 -0.21 -10.09; Mo -2.82 -0.21 10.10; Mo 3.48 -0.21 10.09; Mo -3.49 -0.21 -10.09; Mo 1.26 -2.18 -11.09; Mo -1.26 -2.18 11.09; Mo -0.32 2.80 -11.09; Mo 0.31 2.80 11.10; Mo -1.89 -2.18 -11.09; Mo 1.89 -2.18 11.09; Mo 5.96 -0.21 -10.09; Mo -5.97 -0.21 10.09; Mo 2.83 2.80 -11.09; Mo -2.84 2.80 11.09; Mo 6.63 -0.21 10.10; Mo 1.15 0.81 -12.00; Mo -6.64 -0.21 -10.09; Mo -1.16 0.81 12.00; Mo 4.41 -2.18 -11.09; Mo -4.41 -2.18 11.09; Mo -2.00 0.81 -12.00; Mo 1.99 0.81 12.00; Mo -0.43 -4.17 -12.00; Mo 0.42 -4.17 12.00; Mo 4.30 0.81 -12.00; Mo -4.31 0.81 12.00; Mo -5.15 0.81 -12.00; Mo 5.15 0.81 12.00; Mo 0.00 -1.23 -13.19; Mo 3.15 -1.23 -13.19; Mo -3.15 -1.23 -13.19; Mo 1.57 3.75 -13.19; Mo -1.58 3.75 -13.19"}, "run_times": ["relaxations with the learned potential PET-MAD, which propose the guest's sites, 3 runs (128 to 130 atoms): 93 to 154 s each on 16 vCPUs (AMD EPYC, Intel Xeon).", "r²SCAN relaxation, 11 runs (128 to 130 atoms): 177 to 646 s each on 8 vCPUs (AMD EPYC, AMD EPYC 9755, Intel Xeon).", "r²SCAN single point, with a search for lower electronic states, in the DFT code, 7 runs (128 to 130 atoms): 340 to 1,172 s each on 16 vCPUs (AMD EPYC, Intel Xeon).", "PBEsol stresses of the perfect crystal, for its lattice, in the DFT code (1 atoms): 5 s on 16 vCPUs (AMD EPYC).", "PBEsol single point, with a search for lower electronic states, in the DFT code, 2 runs (128 to 130 atoms): 22 to 26 s each on one H100.", "PBEsol single point, with a search for lower electronic states, in the DFT code, 3 runs (128 to 130 atoms): 144 to 303 s each on 16 vCPUs (AMD EPYC).", "RPBE stresses of the perfect crystal, for its lattice, in the DFT code (1 atoms): 4 s on 16 vCPUs (AMD EPYC).", "RPBE single point, with a search for lower electronic states, in the DFT code, 2 runs (128 to 130 atoms): 19 to 26 s each on one H100.", "RPBE single point, with a search for lower electronic states, in the DFT code, 3 runs (128 to 130 atoms): 100 to 340 s each on 16 vCPUs (AMD EPYC, Intel Xeon).", "r²SCAN relaxation, 3 runs (130 to 131 atoms): 503 to 539 s each on 16 vCPUs (AMD EPYC 9755, Intel Xeon, Intel Xeon 6975P-C).", "r²SCAN relaxation, 2 runs (130 atoms): 23 s each on one H100.", "r²SCAN single point, with a search for lower electronic states, in the DFT code (130 atoms): 69 s on one H200.", "r²SCAN single point, with a search for lower electronic states, in the DFT code (130 atoms): 69 s on one H100.", "PBEsol single point, with a search for lower electronic states, in the DFT code (130 atoms): 28 s on one H200.", "RPBE single point, with a search for lower electronic states, in the DFT code (130 atoms): 28 s on one H200."]}